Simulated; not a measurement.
{"formula": "Hf2NiIr", "space_group": "P2_1/m", "property": "Bader charges", "method": {"name": "r²SCAN, with Bader's analysis of the density", "program": "our DFT code", "known_error": "In our tests on over 100 crystals, our DFT code's and VASP's mean charges of an element differed by 0.01 e in the median, and by about 0.3 e at most, in perchlorates, where our DFT code's match a calculation with all the electrons."}, "notes": ["Sites are numbered by element in the order of the structure's list, and are given only where an element's atoms differ by 0.05 e or more.", "A Bader charge is not an oxidation state: in a salt it's usually smaller, and in an alloy it also counts how the atoms share the space.", "Our own script averages the atoms' charges, and gives any maximum of the density on a bond between two like atoms of a non-metal or metalloid to those atoms.", "Electrons between the atoms, as in an electride, count as an atom's unless the density has a maximum there.", "The values leave out spin–orbit coupling."], "values": {"mean_charges_e": {"Hf": 1.63, "Ni": -1.11, "Ir": -2.16}, "charges_of_unlike_sites_e": {"Hf1": 1.59, "Hf2": 1.67}, "mean_basin_volumes_Å3": {"Hf": 13.6, "Ni": 16.7, "Ir": 24.4}}, "structure": {"cell": {"a": 5.221, "b": 4.206, "c": 6.524, "beta": 107.73}, "sites": [["Hf", "2e", 0.2103, 0.25, 0.4309], ["Hf", "2e", 0.2216, 0.25, 0.9324], ["Ni", "2e", 0.6774, 0.25, 0.3011], ["Ir", "2e", 0.674, 0.25, 0.7872]], "relaxed_in": "r²SCAN", "starting_structure": "a guess, made by putting other elements into another crystal's structure, and relaxing or resizing it with learned potentials"}, "ground_state": {"method": "r²SCAN", "program": "our DFT code", "energy_above_hull_meV_per_atom": 0, "magnetic_order": "none"}, "run_times": {"this_property": ["Our DFT code, r²SCAN single point with Bader charges (8 atoms, 616 k-points): 21 s on 16 vCPUs (AMD EPYC)."]}}